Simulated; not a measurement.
{"material": "Ia-3 Y₂O₃(110) on Fm-3m Rb₂TeCl₆(110)", "family": "junctions of semiconductors and insulators", "design": {"substrate": "Rb2TeCl6", "film": "Y2O3", "fit": 1}, "method": "One abrupt interface between two stoichiometric slabs in vacuum, at 0 K, with the film strained to the substrate. Indices are on the axes of each space group's standard setting. Each crystal was relaxed beforehand in r²SCAN+rVV10 in VASP. The learned potential PET-MAD ranked its faces and endings, and with D3 chose the arrangement, and but for magnetic metals and some other magnets set the film's thinning and inner displacements and each slab's far face, which DFT holds as they are. r²SCAN+rVV10 in our DFT code (PAW, 480 eV, dipole correction) relaxed up to 6 Å on each side of the interface, and the same atoms of each slab alone, for up to three pairs of endings. The values are those of the pair with the highest work of separation less the cost of its two cuts, which is the potential's less what the bare slabs gain in DFT. Band edges are those of the unstrained bulk crystals in HSE06, plus any spin–orbit shift from r²SCAN in VASP, lined up by the atoms' potentials in each slab's middle, and followed to the interface along any field there.", "check_against_measurements": {"summary": "The valence offsets were compared with published measurements on 103 pairs, whatever face was measured, and the conduction offsets on 40, many of them derived from measured gaps. They were 0.91 and 0.93 eV off (root mean square). Half of the valence offsets were within 0.38 eV, but 19 missed by over 1 eV, and the worst by 3.9 eV. Sorted afterwards, those with a face that is said to be made neutral by a partly filled plane, or with a warning of a field, did no better than predicting no change, and those with a gap of over 6 eV were about 1.2 eV off. The work and the dipole are unchecked. About a fifth of the library was added after this comparison: most of its magnets, ordered alloys and semimetals, every crystal of over 24 atoms, and those with Pr, Nd or a noble gas.", "properties": {"valence offset": {"bar": "missed, with a mean error in a change of 0.92 eV, against a bar of 0.35 and 1.76 for predicting no change", "least_change_taken_as_resolved": "0.95 eV"}, "conduction offset": {"bar": "missed, with a mean error in a change of 0.70 eV, against a bar of 0.35 and 1.42 for predicting no change", "least_change_taken_as_resolved": "0.95 eV"}}}, "known_limit": "Our DFT code often warns that a k-mesh, which is shifted off Γ, lacks the crystal's symmetry. For 107 bulk crystals with that warning, the HSE06 gaps were within 0.1 eV of VASP's. Its effect on the slabs is untested.", "warnings": ["Only those faces of Y₂O₃ that have small cells were tried, so it may have one of lower energy.", "Nothing tests how far the two crystals would react in time, or whether this interface could be grown. Other faces, endings or oxygen contents can give very different values."], "caution": "Some of these results are doubtful; see the notes after them.", "substrate": {"formula": "Rb2TeCl6", "space_group": "Fm-3m", "lattice_lengths_A": [10.144, 10.144, 10.144], "face": "(110)", "cells_in_the_ending": 1, "outer_planes_before_relaxing": "Cl₂, Rb₂TeCl₂ at 1.8 Å (the cut goes through a plane of Cl₄, and leaves it partly filled, with Cl₂)", "on_the_relaxed_bare_face": "each element's outermost atom lies at a depth of 0.0 Å for Cl, 1.7 Å for Te and 2.0 Å for Rb", "hse06_gap_eV": 3.07, "r2scan_rvv10_gap_without_spin_orbit_coupling_eV": 2.66, "spin_orbit_coupling_included": true, "bare_ionisation_energy_eV": 6.94, "bare_electron_affinity_eV": 3.87}, "film": {"formula": "Y2O3", "space_group": "Ia-3", "lattice_lengths_A": [10.585, 10.585, 10.585], "face": "(110)", "cells_in_the_ending": 1, "outer_planes_before_relaxing": "YO₃, Y₃O₂ at 0.4 Å, O at 0.6 Å, Y₃O₃ at 2.1 Å", "on_the_relaxed_bare_face": "each element's outermost atom lies at a depth of 0.0 Å for O and 0.1 Å for Y", "note": "The lattice lengths are the unstrained crystal's, and the bare levels the strained film's.", "hse06_gap_eV": 5.68, "r2scan_rvv10_gap_without_spin_orbit_coupling_eV": 4.61, "spin_orbit_coupling_included": true, "bare_ionisation_energy_eV": 6.05, "bare_electron_affinity_eV": 0.37}, "fit": "2 cells of Y₂O₃(110) on 2 of Rb₂TeCl₆(110), with [001] along [001], in 145.5 Å² and 308 atoms; the film is strained by −4.2% and −4.2% in the plane and +4.0% along its normal", "values": {"valence_offset_eV": 0.24, "conduction_offset_eV": 2.85, "work_of_separation_J_per_m2": 0.38, "shortest_distance_across_A": 2.68, "interface_dipole_eV": -0.65, "alignment": "staggered (type II), with the lower conduction edge in Rb₂TeCl₆ and the higher valence edge in Y₂O₃"}, "standard_errors": {}, "definitions": {"valence_offset_eV": "The film's valence edge less the substrate's.", "conduction_offset_eV": "The film's conduction edge less the substrate's.", "work_of_separation_J_per_m2": "The energy to part the interface into two relaxed slabs, with the film still strained.", "shortest_distance_across_A": "The shortest distance between an atom of the substrate and one of the film.", "interface_dipole_eV": "How far joining raises the film's levels against the substrate's, from where a common vacuum level puts them."}, "search": ["the learned potential PET-MAD, with D3's dispersion, relaxed 32 placings of 2 pairs of endings, and has a work of separation of 0.49 J/m² for this one", "Rb₂TeCl₆ ends, before relaxing and in one cell of its face, in Cl₂, Rb₂TeCl₂ at 1.8 Å (the cut goes through a plane of Cl₄, and leaves it partly filled, with Cl₂)", "Y₂O₃ ends, before relaxing and in one cell of its face, in YO₃, Y₃O₂ at 0.4 Å, O at 0.6 Å, Y₃O₃ at 2.1 Å"], "other_endings": ["in the same DFT with Y₂O₃ ending in Y₃O₃, YO₃ at 0.4 Å, YO₃ at 1.9 Å, Y₃O₂ at 2.2 Å, which ranks 0.06 J/m² behind: valence offset +0.65 eV, conduction offset +3.25 eV, dipole −0.44 eV and work of separation 0.33 J/m², with a bare ionisation energy of 5.85 eV for Y₂O₃ and O–Rb nearest across (its joined cell's furthest atom, of Rb, moved 2.20 Å; less sure, for a rearranged joined cell)"], "bonding": "shortest distance across 2.68 Å (O–Rb, the film's atom first); contacts within 1.17 times their covalent radii and 0.7 Å of both atoms' shortest: O–Rb 4.8 per nm² at 2.68–3.15 Å, Y–Cl 4.1 per nm² at 2.81–3.03 Å, Y–Rb 1.4 per nm² at 3.49–3.51 Å", "structure": {"cell_A": [[0.0, 10.144, 0.0], [-14.346, 0.0, 0.0], [0.0, 0.0, 56.0]], "symbols": "Cl Cl Rb Rb Te Cl Cl Cl Cl Cl Cl Rb Rb Te Cl Cl Cl Cl Cl Cl Rb Rb Te Cl Cl Cl Cl Cl Cl Rb Rb Te Cl Cl Cl Cl Cl Cl Rb Rb Te Cl Cl Cl Cl Cl Cl Rb Rb Te Cl Cl Cl Cl Cl Cl Rb Rb Te Cl Cl Cl Cl Cl Cl Rb Rb Te Cl Cl Cl Cl Cl Cl Rb Rb Te Cl Cl Cl Cl Cl Cl Rb Rb Te Cl Cl Cl Cl Cl Cl Rb Rb Te Cl Cl Cl Cl Cl Cl Rb Rb Te Cl Cl Cl Cl Y O O O Y Y O O O Y O Y O O Y Y O O Y O Y O O O Y Y O O O Y O Y O O Y Y O O Y O Y O O O Y Y O O O Y O Y O O Y Y O O Y O Y O O O Y Y O O O Y O Y O O Y Y O O Y O Y O O O Y Y O O O Y O Y O O Y Y O O Y O Y O O O Y Y O O O Y O Y O O Y Y O O Y O Y O O O Y Y O O O Y O Y O O Y Y O O Y O Y O O O Y Y O O O Y O Y O O Y Y O O Y O Y O O O Y Y O O O Y O Y O O Y Y O O Y O Y O O O Y Y O O O Y O Y O O Y Y O O Y O", "substrate_atoms": 108, "positions_from_the_learned_potential_A": [[-5.47, 5.08, 7.43], [-1.7, 5.08, 7.43], [-14.34, 7.41, 9.42], [-7.17, 2.74, 9.4], [-3.59, 5.08, 9.08], [-3.59, 2.52, 9.17], [-3.58, 7.62, 9.18], [-1.78, 0.01, 10.94], [-5.4, 0.0, 10.94], [-1.83, 5.07, 11.0], [-5.35, 5.07, 11.0], [-3.59, 2.57, 12.76], [-3.59, 7.57, 12.76], [-7.17, 0.0, 12.78], [-0.0, 7.6, 12.82], [-14.34, 2.54, 12.82], [-5.38, 5.07, 14.57], [-1.79, 5.07, 14.57], [-5.38, 0.0, 14.58], [-1.8, 0.0, 14.58], [-7.17, 7.61, 16.37], [-0.0, 2.54, 16.37], [-3.59, 5.07, 16.37], [-3.59, 2.53, 16.37], [-3.59, 7.61, 16.37], [-1.8, 0.0, 18.16], [-5.38, 0.0, 18.16], [-1.79, 5.07, 18.17], [-5.38, 5.07, 18.17], [-3.59, 2.54, 19.96], [-3.59, 7.61, 19.96], [-7.17, 0.0, 19.96], [-7.17, 7.6, 19.96], [-7.17, 2.54, 19.96], [-5.38, 5.07, 21.75], [-1.79, 5.07, 21.75], [-5.38, 0.0, 21.75], [-1.8, 0.0, 21.75], [-7.25, 7.51, 23.3], [-7.22, 2.54, 23.24], [-3.59, 5.06, 23.55], [-3.73, 2.54, 23.51], [-3.45, 7.62, 23.53], [-1.84, 0.37, 25.45], [-5.55, 9.58, 25.25], [-1.85, 4.96, 25.49], [-5.45, 5.27, 25.39], [-3.76, 3.85, 28.13], [-3.59, 7.56, 27.06], [-7.16, 0.01, 27.03], [-7.45, 7.55, 28.4], [-6.99, 2.37, 26.5], [-4.92, 0.48, 28.31], [-1.87, 9.5, 28.78], [-12.64, 5.08, 7.43], [-8.87, 5.08, 7.43], [-7.17, 7.41, 9.42], [-14.34, 2.74, 9.4], [-10.76, 5.08, 9.08], [-10.76, 2.52, 9.17], [-10.76, 7.62, 9.18], [-8.95, 0.01, 10.94], [-12.57, 0.0, 10.94], [-9.0, 5.07, 11.0], [-12.52, 5.07, 11.0], [-10.76, 2.57, 12.76], [-10.76, 7.57, 12.76], [-14.35, 0.0, 12.78], [-7.18, 7.6, 12.82], [-7.17, 2.54, 12.82], [-12.56, 5.07, 14.57], [-8.96, 5.07, 14.57], [-12.55, 0.0, 14.58], [-8.97, 0.0, 14.58], [0.0, 7.61, 16.37], [-7.17, 2.54, 16.37], [-10.76, 5.07, 16.37], [-10.76, 2.53, 16.37], [-10.76, 7.61, 16.37], [-8.97, 0.0, 18.16], [-12.55, 0.0, 18.16], [-8.96, 5.07, 18.17], [-12.56, 5.07, 18.17], [-10.76, 2.54, 19.96], [-10.76, 7.61, 19.96], [0.0, 0.0, 19.96], [0.0, 7.6, 19.96], [0.0, 2.54, 19.96], [-12.56, 5.07, 21.75], [-8.96, 5.07, 21.75], [-12.55, 0.0, 21.75], [-8.97, 0.0, 21.75], [-0.01, 7.66, 23.33], [-0.04, 2.56, 23.41], [-10.8, 5.07, 23.57], [-10.72, 2.56, 23.52], [-10.85, 7.66, 23.45], [-8.81, 9.92, 25.22], [-12.69, 0.42, 25.39], [-9.06, 5.28, 25.54], [-12.68, 5.12, 25.29], [-9.05, 3.82, 28.78], [-10.87, 7.92, 26.7], [-0.07, 0.14, 27.21], [-14.31, 7.89, 26.68], [-0.34, 2.64, 28.79], [-12.47, 9.77, 28.79], [-9.27, 0.58, 28.45], [-0.28, 3.83, 48.54], [-1.63, 8.07, 48.57], [-5.43, 2.25, 48.49], [-2.03, 5.08, 48.53], [-3.6, 3.54, 48.33], [-10.74, 3.7, 48.26], [-5.07, 5.06, 48.13], [-1.67, 2.31, 48.2], [-12.7, 2.9, 48.37], [-6.91, 3.87, 48.07], [-10.78, 5.19, 46.75], [-1.63, 6.42, 46.86], [-14.22, 4.89, 46.69], [-0.16, 0.36, 46.51], [-12.59, 1.41, 46.56], [-5.39, 1.4, 46.47], [-3.46, 7.55, 46.44], [-3.74, 2.94, 46.21], [-1.97, 1.47, 46.15], [-7.15, 2.7, 46.17], [-10.97, 3.94, 44.77], [-5.19, 5.12, 44.69], [-1.92, 5.62, 44.69], [-12.87, 2.74, 44.65], [-0.02, 4.34, 44.5], [-7.17, 4.23, 44.52], [-1.5, 2.75, 44.37], [-12.45, 5.57, 44.36], [-2.01, 0.02, 44.34], [-3.41, 3.98, 44.24], [-0.04, 7.79, 42.89], [-5.21, 6.56, 42.85], [-10.63, 2.96, 42.81], [-3.75, 2.45, 42.64], [-1.81, 6.49, 42.57], [-1.81, 1.43, 42.57], [-14.22, 0.39, 42.51], [-0.17, 4.96, 42.34], [-12.76, 6.43, 42.29], [-3.58, 5.19, 42.25], [-7.39, 3.96, 40.91], [-1.61, 2.81, 40.78], [-12.69, 2.33, 40.77], [-2.12, 0.1, 40.75], [-10.78, 3.58, 40.62], [-3.61, 3.68, 40.63], [-12.27, 5.17, 40.5], [-1.7, 7.4, 40.49], [-5.6, 2.8, 40.47], [-14.17, 3.96, 40.35], [-3.64, 5.19, 39.0], [-1.62, 1.36, 38.96], [-7.04, 4.96, 38.92], [-0.17, 5.46, 38.74], [-5.4, 1.42, 38.68], [-12.57, 1.42, 38.68], [-3.46, 2.45, 38.62], [-10.93, 2.96, 38.44], [-2.0, 6.55, 38.4], [-14.34, 2.72, 38.36], [-3.8, 3.95, 37.01], [-12.36, 5.11, 36.89], [-1.92, 0.52, 36.87], [-5.7, 2.74, 36.86], [-7.19, 4.34, 36.74], [-0.01, 4.24, 36.73], [-1.5, 7.81, 36.61], [-5.28, 5.58, 36.59], [-2.01, 5.11, 36.58], [-10.58, 3.96, 36.45], [-0.03, 2.71, 35.13], [-5.22, 1.53, 35.05], [-3.47, 3.0, 35.01], [-3.77, 7.52, 34.89], [-1.8, 1.46, 34.8], [-1.82, 6.49, 34.76], [-14.23, 5.47, 34.74], [-7.32, 4.9, 34.53], [-12.76, 1.35, 34.49], [-3.59, 0.15, 34.53], [-0.23, 3.98, 33.1], [-1.72, 7.84, 32.87], [-5.52, 2.31, 32.96], [-2.15, 5.18, 32.98], [-3.64, 3.59, 32.74], [-10.75, 3.69, 32.67], [-5.15, 5.19, 32.61], [-1.75, 2.35, 32.74], [-12.77, 2.82, 32.69], [-7.03, 3.93, 32.36], [-10.6, 5.24, 31.08], [-1.6, 6.38, 31.1], [-14.19, 5.01, 31.23], [-0.21, 0.52, 31.24], [-5.41, 6.55, 30.91], [-5.45, 1.3, 30.94], [-3.51, 6.38, 29.97], [-3.75, 2.83, 30.67], [-2.06, 1.4, 30.75], [-7.2, 2.58, 30.59], [-7.45, 8.9, 48.54], [-8.8, 3.0, 48.57], [-12.6, 7.32, 48.49], [-9.2, 0.01, 48.53], [-10.78, 8.61, 48.33], [-3.57, 8.78, 48.26], [-12.25, 10.13, 48.13], [-8.85, 7.38, 48.2], [-5.52, 7.97, 48.37], [-14.08, 8.94, 48.07], [-3.61, 0.12, 46.75], [-8.81, 1.35, 46.86], [-7.05, 9.97, 46.69], [-7.34, 5.43, 46.51], [-5.41, 6.48, 46.56], [-12.56, 6.47, 46.47], [-10.63, 2.47, 46.44], [-10.91, 8.01, 46.21], [-9.14, 6.55, 46.15], [-14.32, 7.77, 46.17], [-3.8, 9.01, 44.77], [-12.36, 0.05, 44.69], [-9.09, 0.54, 44.69], [-5.7, 7.81, 44.65], [-7.19, 9.41, 44.5], [-0.0, 9.3, 44.52], [-8.67, 7.82, 44.37], [-5.27, 0.5, 44.36], [-9.18, 5.09, 44.34], [-10.58, 9.05, 44.24], [-7.22, 2.72, 42.89], [-12.38, 1.48, 42.85], [-3.45, 8.03, 42.81], [-10.93, 7.52, 42.64], [-8.98, 1.42, 42.57], [-8.98, 6.5, 42.57], [-7.04, 5.46, 42.51], [-7.34, 10.03, 42.34], [-5.58, 1.36, 42.29], [-10.75, 0.12, 42.25], [-0.21, 9.03, 40.91], [-8.78, 7.88, 40.78], [-5.51, 7.4, 40.77], [-9.29, 5.17, 40.75], [-3.61, 8.65, 40.62], [-10.78, 8.75, 40.63], [-5.09, 0.1, 40.5], [-8.87, 2.33, 40.49], [-12.78, 7.88, 40.47], [-7.0, 9.03, 40.35], [-10.81, 0.12, 39.0], [-8.79, 6.43, 38.96], [-14.21, 10.03, 38.92], [-7.34, 0.39, 38.74], [-12.57, 6.49, 38.68], [-5.4, 6.49, 38.68], [-10.63, 7.52, 38.62], [-3.75, 8.03, 38.44], [-9.17, 1.48, 38.4], [-7.16, 7.8, 38.36], [-10.97, 9.02, 37.01], [-5.19, 0.04, 36.89], [-9.1, 5.59, 36.87], [-12.87, 7.81, 36.86], [-0.02, 9.41, 36.74], [-7.19, 9.31, 36.73], [-8.68, 2.74, 36.61], [-12.46, 0.51, 36.59], [-9.19, 0.03, 36.58], [-3.41, 9.03, 36.45], [-7.17, 7.75, 35.13], [-12.36, 6.54, 35.05], [-10.61, 8.01, 35.05], [-10.93, 2.45, 34.85], [-8.97, 6.46, 34.78], [-8.98, 1.45, 34.77], [-7.03, 0.39, 34.76], [-0.19, 9.99, 34.56], [-5.58, 6.37, 34.49], [-10.74, 5.17, 34.43], [-7.35, 9.04, 33.16], [-8.79, 2.78, 32.95], [-12.63, 7.35, 32.98], [-9.27, 0.06, 33.06], [-10.79, 8.66, 32.85], [-3.6, 8.86, 32.96], [-12.27, 0.1, 32.69], [-8.82, 7.39, 32.74], [-5.51, 7.87, 32.65], [-14.2, 8.98, 32.48], [-3.62, 0.04, 31.3], [-8.79, 1.24, 31.21], [-7.04, 9.96, 31.24], [-7.3, 5.51, 30.8], [-12.65, 1.47, 30.98], [-12.56, 6.48, 30.95], [-10.66, 2.26, 30.84], [-10.86, 8.03, 30.74], [-9.12, 6.74, 30.72], [-14.3, 7.7, 30.67]], "relaxed_positions_A": [[-5.47, 5.08, 7.43], [-1.7, 5.08, 7.43], [-14.34, 7.41, 9.42], [-7.17, 2.74, 9.4], [-3.59, 5.08, 9.08], [-3.59, 2.52, 9.17], [-3.58, 7.62, 9.18], [-1.78, 0.01, 10.94], [-5.4, 0.0, 10.94], [-1.83, 5.07, 11.0], [-5.35, 5.07, 11.0], [-3.59, 2.57, 12.76], [-3.59, 7.57, 12.76], [-7.17, 0.0, 12.78], [-0.0, 7.6, 12.82], [-14.34, 2.54, 12.82], [-5.38, 5.07, 14.57], [-1.79, 5.07, 14.57], [-5.38, 0.0, 14.58], [-1.8, 0.0, 14.58], [-7.17, 7.61, 16.37], [0.0, 2.54, 16.37], [-3.59, 5.07, 16.37], [-3.59, 2.53, 16.37], [-3.59, 7.61, 16.37], [-1.8, 0.0, 18.16], [-5.38, 0.0, 18.16], [-1.79, 5.07, 18.17], [-5.38, 5.07, 18.17], [-3.59, 2.54, 19.96], [-3.59, 7.61, 19.96], [-7.17, 0.0, 19.96], [-7.17, 7.6, 19.96], [-7.17, 2.54, 19.96], [-5.38, 5.07, 21.75], [-1.79, 5.07, 21.75], [-5.38, 0.0, 21.75], [-1.8, 0.0, 21.75], [-7.26, 7.49, 23.37], [-7.21, 2.55, 23.35], [-3.59, 5.06, 23.56], [-3.68, 2.54, 23.51], [-3.47, 7.6, 23.47], [-1.9, 0.14, 25.45], [-5.56, 9.56, 25.25], [-1.82, 5.01, 25.42], [-5.44, 5.25, 25.36], [-3.79, 3.91, 28.19], [-3.59, 7.57, 27.09], [-7.18, -0.02, 27.07], [-7.66, 7.5, 28.16], [-6.95, 2.35, 26.58], [-4.96, 0.32, 28.36], [-1.86, 9.42, 28.85], [-12.64, 5.08, 7.43], [-8.87, 5.08, 7.43], [-7.17, 7.41, 9.42], [-14.34, 2.74, 9.4], [-10.76, 5.08, 9.08], [-10.76, 2.52, 9.17], [-10.76, 7.62, 9.18], [-8.95, 0.01, 10.94], [-12.57, 0.0, 10.94], [-9.0, 5.07, 11.0], [-12.52, 5.07, 11.0], [-10.76, 2.57, 12.76], [-10.76, 7.57, 12.76], [-14.35, 0.0, 12.78], [-7.18, 7.6, 12.82], [-7.17, 2.54, 12.82], [-12.56, 5.07, 14.57], [-8.96, 5.07, 14.57], [-12.55, 0.0, 14.58], [-8.97, 0.0, 14.58], [0.0, 7.61, 16.37], [-7.17, 2.54, 16.37], [-10.76, 5.07, 16.37], [-10.76, 2.53, 16.37], [-10.76, 7.61, 16.37], [-8.97, 0.0, 18.16], [-12.55, 0.0, 18.16], [-8.96, 5.07, 18.17], [-12.56, 5.07, 18.17], [-10.76, 2.54, 19.96], [-10.76, 7.61, 19.96], [0.0, 0.0, 19.96], [0.0, 7.6, 19.96], [0.0, 2.54, 19.96], [-12.56, 5.07, 21.75], [-8.96, 5.07, 21.75], [-12.55, 0.0, 21.75], [-8.97, 0.0, 21.75], [-0.0, 7.7, 23.47], [-0.07, 2.53, 23.53], [-10.8, 5.05, 23.58], [-10.73, 2.56, 23.51], [-10.86, 7.64, 23.48], [-8.84, 9.95, 25.22], [-12.75, 0.3, 25.34], [-9.01, 5.23, 25.44], [-12.62, 5.05, 25.32], [-9.02, 3.82, 28.84], [-10.83, 7.96, 26.81], [-0.13, 0.02, 27.24], [-14.26, 7.75, 26.8], [-0.62, 2.52, 28.45], [-12.46, 9.88, 28.76], [-9.24, 0.58, 28.47], [-0.25, 3.85, 48.53], [-1.6, 8.09, 48.56], [-5.4, 2.27, 48.48], [-2.0, 5.1, 48.52], [-3.57, 3.56, 48.31], [-10.71, 3.73, 48.24], [-5.04, 5.08, 48.12], [-1.64, 2.33, 48.19], [-12.66, 2.92, 48.35], [-6.88, 3.89, 48.06], [-10.75, 5.22, 46.74], [-1.6, 6.44, 46.85], [-14.19, 4.92, 46.68], [-0.13, 0.38, 46.5], [-12.55, 1.44, 46.55], [-5.36, 1.42, 46.45], [-3.42, 7.57, 46.43], [-3.7, 2.97, 46.19], [-1.94, 1.5, 46.14], [-7.12, 2.72, 46.16], [-10.94, 3.96, 44.76], [-5.16, 5.15, 44.67], [-1.89, 5.64, 44.68], [-12.84, 2.77, 44.64], [0.01, 4.36, 44.49], [-7.14, 4.25, 44.51], [-1.47, 2.77, 44.36], [-12.41, 5.59, 44.35], [-1.98, 0.04, 44.33], [-3.37, 4.0, 44.23], [-0.01, 7.82, 42.88], [-5.18, 6.58, 42.84], [-10.6, 2.98, 42.79], [-3.72, 2.48, 42.62], [-1.78, 6.52, 42.56], [-1.78, 1.45, 42.56], [-14.18, 0.42, 42.5], [-0.13, 4.98, 42.33], [-12.72, 6.45, 42.28], [-3.55, 5.22, 42.24], [-7.35, 3.98, 40.89], [-1.58, 2.83, 40.77], [-12.65, 2.35, 40.75], [-2.09, 0.12, 40.74], [-10.75, 3.6, 40.61], [-3.58, 3.7, 40.61], [-12.23, 5.19, 40.49], [-1.67, 7.42, 40.47], [-5.57, 2.83, 40.46], [-14.14, 3.98, 40.33], [-3.6, 5.21, 38.99], [-1.59, 1.39, 38.95], [-7.01, 4.98, 38.9], [-0.13, 5.49, 38.73], [-5.36, 1.44, 38.67], [-12.54, 1.45, 38.67], [-3.43, 2.48, 38.61], [-10.89, 2.98, 38.43], [-1.97, 6.58, 38.39], [-14.3, 2.75, 38.34], [-3.77, 3.98, 37.0], [-12.33, 5.13, 36.88], [-1.89, 0.54, 36.86], [-5.67, 2.76, 36.85], [-7.16, 4.36, 36.72], [0.02, 4.26, 36.72], [-1.47, 7.84, 36.6], [-5.25, 5.61, 36.58], [-1.98, 5.13, 36.56], [-10.55, 3.98, 36.44], [0.0, 2.74, 35.1], [-5.19, 1.55, 35.06], [-3.44, 3.02, 34.98], [-3.73, 7.54, 34.86], [-1.77, 1.48, 34.8], [-1.78, 6.51, 34.76], [-14.19, 5.49, 34.71], [-7.3, 4.94, 34.51], [-12.73, 1.37, 34.5], [-3.55, 0.18, 34.52], [-0.2, 4.0, 33.09], [-1.68, 7.86, 32.83], [-5.5, 2.35, 32.94], [-2.11, 5.2, 32.95], [-3.6, 3.6, 32.75], [-10.7, 3.71, 32.7], [-5.11, 5.21, 32.61], [-1.72, 2.36, 32.71], [-12.73, 2.85, 32.68], [-6.99, 3.97, 32.36], [-10.55, 5.26, 31.08], [-1.55, 6.4, 31.08], [-14.16, 5.0, 31.19], [-0.16, 0.56, 31.17], [-5.35, 6.56, 30.94], [-5.42, 1.32, 30.95], [-3.47, 6.39, 29.95], [-3.73, 2.85, 30.65], [-2.04, 1.43, 30.73], [-7.16, 2.61, 30.58], [-7.42, 8.93, 48.53], [-8.77, 3.02, 48.56], [-12.57, 7.35, 48.48], [-9.17, 0.03, 48.52], [-10.75, 8.63, 48.31], [-3.54, 8.8, 48.24], [-12.21, 10.15, 48.12], [-8.82, 7.4, 48.19], [-5.49, 7.99, 48.35], [-14.05, 8.96, 48.06], [-3.58, 0.15, 46.74], [-8.77, 1.37, 46.85], [-7.01, 9.99, 46.68], [-7.3, 5.45, 46.5], [-5.38, 6.51, 46.55], [-12.53, 6.5, 46.45], [-10.6, 2.5, 46.43], [-10.88, 8.04, 46.19], [-9.11, 6.57, 46.14], [-14.29, 7.8, 46.16], [-3.77, 9.03, 44.76], [-12.33, 0.07, 44.67], [-9.06, 0.57, 44.68], [-5.67, 7.84, 44.64], [-7.16, 9.44, 44.49], [0.03, 9.32, 44.51], [-8.64, 7.84, 44.36], [-5.24, 0.52, 44.35], [-9.15, 5.12, 44.33], [-10.55, 9.07, 44.23], [-7.18, 2.75, 42.88], [-12.35, 1.51, 42.84], [-3.42, 8.05, 42.79], [-10.89, 7.55, 42.62], [-8.95, 1.44, 42.56], [-8.95, 6.52, 42.56], [-7.01, 5.49, 42.5], [-7.31, 10.05, 42.33], [-5.55, 1.38, 42.28], [-10.72, 0.14, 42.24], [-0.18, 9.06, 40.89], [-8.75, 7.91, 40.77], [-5.48, 7.42, 40.75], [-9.26, 5.2, 40.74], [-3.57, 8.67, 40.61], [-10.75, 8.78, 40.61], [-5.06, 0.12, 40.49], [-8.84, 2.35, 40.47], [-12.74, 7.9, 40.46], [-6.97, 9.06, 40.33], [-10.78, 0.14, 38.99], [-8.76, 6.46, 38.95], [-14.18, 10.05, 38.9], [-7.31, 0.41, 38.73], [-12.54, 6.52, 38.67], [-5.37, 6.52, 38.67], [-10.6, 7.55, 38.61], [-3.72, 8.05, 38.43], [-9.14, 1.5, 38.39], [-7.13, 7.82, 38.34], [-10.94, 9.05, 37.0], [-5.16, 0.06, 36.88], [-9.06, 5.61, 36.86], [-12.84, 7.84, 36.85], [0.02, 9.43, 36.72], [-7.16, 9.33, 36.72], [-8.64, 2.77, 36.6], [-12.42, 0.54, 36.58], [-9.15, 0.06, 36.56], [-3.38, 9.05, 36.44], [-7.14, 7.78, 35.11], [-12.33, 6.56, 35.06], [-10.58, 8.03, 35.02], [-10.89, 2.48, 34.82], [-8.94, 6.48, 34.79], [-8.95, 1.46, 34.78], [-6.99, 0.41, 34.74], [-0.17, 10.02, 34.53], [-5.54, 6.4, 34.49], [-10.7, 5.2, 34.41], [-7.32, 9.05, 33.15], [-8.74, 2.8, 32.94], [-12.62, 7.38, 32.97], [-9.24, 0.08, 33.05], [-10.76, 8.68, 32.84], [-3.57, 8.88, 32.97], [-12.24, 0.12, 32.68], [-8.8, 7.41, 32.73], [-5.47, 7.89, 32.64], [-14.17, 9.01, 32.45], [-3.58, 0.08, 31.3], [-8.74, 1.28, 31.24], [-7.02, 9.97, 31.22], [-7.25, 5.57, 30.77], [-12.58, 1.48, 31.02], [-12.53, 6.49, 30.97], [-10.61, 2.28, 30.82], [-10.84, 8.04, 30.72], [-9.09, 6.77, 30.72], [-14.24, 7.71, 30.64]], "largest_force_eV_per_A": 0.046}, "notes_on_the_results": {"warnings": ["Rb₂TeCl₆'s bare levels, and so the dipole, are those of its partly filled plane, and may be far from a real surface's. So may the line-up, where the crystals hardly bond.", "In the slab of Y₂O₃, the elements' potentials have shifted from the bulk's by amounts that differ by 0.35 eV, and their mean places its edges.", "The joined cell has rearranged, moving an atom of Rb in Rb₂TeCl₆ by 2.8 Å and an atom of O in Y₂O₃ by 1.4 Å, and another search could end elsewhere.", "The crystals have begun to react or mix, and the values include that. These atoms have lost at least half of their shortest bonds to their own crystal, and are bonded to the other: 1 Rb of Rb₂TeCl₆ (from Cl to O)."]}, "run_times": ["structure search with the learned potential PET-MAD and D3 (308 atoms): 807 s on 16 vCPUs (Intel Xeon).", "r²SCAN+rVV10 potentials and edges of a bulk crystal in our DFT code, 2 runs (9 to 40 atoms): 5 to 9 s each on 16 vCPUs (AMD EPYC).", "HSE06 band edges of a bulk crystal in our DFT code (9 atoms): 7 s on 16 vCPUs (AMD EPYC).", "HSE06 band edges of a bulk crystal in our DFT code (40 atoms): 12 s on 60 vCPUs (AMD EPYC).", "r²SCAN+rVV10 relaxation of a slab in our DFT code, 5 runs (108 to 308 atoms): 66 to 3,471 s each on 16 vCPUs (AMD EPYC, Intel Xeon).", "r²SCAN+rVV10 single point of a slab in our DFT code, 5 runs (108 to 308 atoms): 56 to 484 s each on 16 vCPUs (AMD EPYC, Intel Xeon)."]}